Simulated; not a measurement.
{"formula": "Ag2PdF8", "space_group": "P2_1/c", "property": "Bader charges", "method": {"name": "r²SCAN, with Bader's analysis of the density", "program": "our DFT code", "known_error": "In our tests on over 100 crystals, our DFT code's and VASP's mean charges of an element differed by 0.01 e in the median, and by about 0.3 e at most, in perchlorates, where our DFT code's match a calculation with all the electrons."}, "notes": ["Sites are numbered by element in the order of the structure's list, and are given only where an element's atoms differ by 0.05 e or more.", "A Bader charge is not an oxidation state: in a salt it's usually smaller, and in an alloy it also counts how the atoms share the space.", "Our own script averages the atoms' charges, and gives any maximum of the density on a bond between two like atoms of a non-metal or metalloid to those atoms.", "The remaining notes are on the crystal's structure and ground state.", "r²SCAN can choose the wrong magnetic order, or give one to a crystal that really has none."], "caution": "The crystal's structure or ground state is in some doubt; see the notes after the results.", "values": {"mean_charges_e": {"Ag": 1.32, "Pd": 1.9, "F": -0.57}, "charges_of_unlike_sites_e": {"F1": -0.55, "F2": -0.57, "F3": -0.61, "F4": -0.54}, "mean_basin_volumes_Å3": {"Ag": 15.0, "Pd": 10.4, "F": 12.5}}, "structure": {"cell": {"a": 4.508, "b": 11.695, "c": 6.831, "beta": 128.94}, "sites": [["Ag", "4e", 0.2748, 0.1902, 0.5341], ["Pd", "2a", 0, 0, 0], ["F", "4e", 0.0768, 0.5995, 0.3108], ["F", "4e", 0.0948, 0.13, 0.8719], ["F", "4e", 0.4008, 0.7233, 0.1366], ["F", "4e", 0.5231, 0.521, 0.7914]], "relaxed_in": "r²SCAN", "starting_structure": "a guess, made by putting other elements into another crystal's structure, and relaxing or resizing it with learned potentials"}, "ground_state": {"method": "r²SCAN", "program": "our DFT code", "energy_above_hull_meV_per_atom": 32, "magnetic_order": "ferromagnetic"}, "notes_on_the_results": {"notes": ["The remaining notes are on the crystal's structure and ground state.", "Without a U, the gap in r²SCAN of a compound with moments on an open d shell can be several times too narrow."]}, "run_times": {"this_property": ["Our DFT code, r²SCAN single point with Bader charges (22 atoms, 168 k-points, spin-polarised): 62 s on 16 vCPUs (AMD EPYC)."]}}